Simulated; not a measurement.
{"film": "amorphous In–Ga–Zn oxide (In:Ga:Zn = 10:1:1)", "defect": "one added O", "series": "Added O atoms in amorphous In–Ga–Zn oxide (In:Ga:Zn = 10:1:1), from site to site", "method": "Plane-wave PAW DFT in our DFT code, at the one k-point (¼, ¼, ¼) and at the film's own fixed lattice. r²SCAN found the structures, with the middle of a smooth cutoff at 330 eV in the searches and then at 540 eV. HSE06, DD-PBE0 and HISS are single points at those structures, at 510 eV. DD-PBE0 has 1/ε∞ = 0.25 of exact exchange, by the film's calculated ε∞, and HISS is a double range-separated hybrid. An even number of electrons was relaxed without spin, and then tested for a lower magnetic state in r²SCAN, but in the hybrids only at a peroxide's saddles with a narrow gap. \"HSE06, relaxed\" is no single point, but has each structure converged again in HSE06. At each charge DFT relaxed starting structures about the site. Where a first round of those gave a form of the wanted sort, with an even number of electrons, a learned potential proposed more. The lowest form of that sort was taken, which needn't be the lowest in the cell. Where hops were searched, it then settled, step by step, into any lower minimum that it reaches with its charge kept, either over less than 0.2 eV or, if that minimum is no hop away, by a way no higher than its lowest hop. The film wasn't annealed about it. At −2 the added O is an oxide ion like the rest, and is taken to be the one that is left over when all O are matched to the perfect film's sites by the least movement. At 0 two O are bonded, as a peroxide. The first starts lay within about 3.5 Å of the chosen O, and were followed wherever they relaxed to. The charge −1, which has one hole within 4.2 Å of the added O, was searched from their forms. A single hole counts as trapped if two atoms have at least 0.45 of its spin in r²SCAN, by Hirshfeld's moments. r²SCAN tends to spread a hole, and to distort the film too little about it. It may find none where a hybrid would, and the hybrids' single points may bind one too weakly. That, or a missed form, would make the correlation energy U too low. So a hole was also relaxed in HSE06 directly, with the metals pushed back from one O near the defect, and the spin set there. It began from r²SCAN's lowest minimum, or from the form with no hole, and r²SCAN's starts may include its result. In \"HSE06, relaxed\", levels and comparisons between sites take the lower of the two forms, unless that hole went over 4.2 Å away. Where it's over 0.1 eV the lower, those comparisons leave out the other methods' values that involve this charge, as a film's means always do. They leave out those values in every method where HSE06's hole didn't stay at the defect, and r²SCAN's lies over 0.2 eV above one that spread or went elsewhere. A hop moves the defect by over 1.5 Å, or changes which anions are bonded to each other. It keeps its charge all the way, and in r²SCAN has a barrier back of at least 0.15 eV. Ways on which the charge leaves for a band weren't aimed at, and don't count. An oxide ion often moves by pushing on the next, so any O within 3 Å of it may make that move. But where the spare's own place moves no more than 1.5 Å, it's called a rearrangement, and isn't ranked among the ion's hops. A peroxide's paths were searched without spin, so a lower one on which its two holes part would be missed. A hop's barrier is r²SCAN's highest saddle over the start, with no zero-point energy or correction for images. Where it has several, those within 0.1 eV of that one were tested too, and some lower ones, as where its prefactor is large. So was every saddle at which a peroxide's bond is over 1.6 Å long, or shared with a third O, as the hybrids raise those. Its rate adds the waiting time over any of them that lengthens the wait by a quarter or more in some method. An untested one may still be the slowest. A rate is along that one way, and counts no time in any minimum but the start. A hop's end may fall further. A single hop may be undone, so these aren't the activation energies of diffusion. Climbing-image nudged elastic bands (NEBs) ran towards the likeliest neighbouring minima. A saddle was sought at each hump, and any that converged was relaxed down both sides, until saddles, or NEBs with no hump, joined the two ends, or a few rounds had run. The lowest hops found are given, with each sort of end in turn. Rates are from harmonic transition-state theory with quantum modes and no thermal expansion, times Skodje and Truhlar's tunnelling factor for a parabolic barrier. A prefactor is one saddle's rate divided by exp(−barrier/kT), so it includes the zero-point energy, which the barrier leaves out. Every method's rate has r²SCAN's prefactor, in which any other mode within 15 cm⁻¹ of zero counts as 15. The modes are the whole cell's, at the lower cutoff. Structures and charges are r²SCAN's. A way that was still unjoined after a few rounds of NEBs was dropped, unless those put it under every joined hop, in which case more were run. In, Ga and Zn count as bonded to O, F or N within 2.65, 2.35 and 2.5 Å, and to Cl within 0.35 more. Two anions are bonded within 2.1 Å, or 2.3 with Cl. A metal's count of O leaves out an added O₂. Its bond to O is broken or made if it passes that length by 0.15 Å on both sides.", "film's_making": "The film is modelled by 7 cubic, periodic and stoichiometric cells of 177 atoms, with no surface and no hydrogen of their own. A learned potential cooled each from a melt, at 30 K/ps from 1,900 to 700 K, at no pressure. Most compositions were cooled more slowly, but those like this one then tend to crystallise. 1 more of this film's cells was dropped for beginning to crystallise. r²SCAN relaxed the cells to zero pressure, though a cube keeps a shear stress of about 1 GPa, and aged them: it put a vacancy (neutral, and +2) or a proton at each O, or a hydride beside each metal atom, relaxed, undid that and relaxed again, and kept any form that was over 0.04 eV lower with no O–O or metal–metal bond. A wider search can still find lower ones. A sputtered or ALD film isn't made so, and its structure may differ.", "known_errors": "At 14 sites of seven such defects in two compositions, r²SCAN's search was repeated with about twice the starts and paths. Two, of F and Cl in an O's place, found lower starts and hadn't ended. Of the others' 14 lowest barriers, eight stayed within 0.05 eV, and six fell, by 3 to 23%, so a lower hop is often missed. Converged again in cells four times as large, in r²SCAN at the lower cutoff, 13 barriers moved by 0.06 eV (root mean square; 4% of their mean), and one of them by about 20%. Another, which moves 26 atoms, didn't converge there. At the same structures, 94 r²SCAN barriers, none of them O₂'s, differed in VASP by 0.05 eV (root mean square; 4% of their mean), and the oxide ion's by 9%. Against the RPA at the same structures, 131 barriers of F, Cl, N₂ and the oxide ion differed by 8% in r²SCAN, 4% in HSE06, 5% in DD-PBE0 and 14% in HISS (root mean squares, over their mean of 1.3 eV). But 31 of a peroxide were on average 5% under the RPA's in r²SCAN, and 28% over it in HSE06, 33% in DD-PBE0 and 55% in HISS. These defects' prefactors weren't tested, and nor was the harmonic approximation.", "lab_check": "We know of no measured barrier or rate that is surely this defect's, so these values are unchecked.", "cell": {"atoms": "In60 Ga6 Zn6 O105", "side_Å": 13.24, "film's_density_g/cm³": 6.57}, "site": "cell 3, site 87, an O that was chosen at random, apart from its cell's others", "charges": [{"charge": "−2", "start": {"it_is": "an oxide ion", "its_anions": [{"atom": "O", "its_metals_(and_how_many_O_each_has)": "Zn at 2.00 Å (5 O), In at 2.08 Å (5 O), In at 2.16 Å (5 O), In at 2.31 Å (6 O)", "Bader_charge_e": -1.26}]}, "other_charges'_lowest_forms,_with_electrons_at_the_conduction_edge": {"0": {"away_Å": 3.9, "over_this_start,_with_that_move_but_no_barrier_eV": {"r²SCAN": 1.28, "HSE06": 1.42, "DD-PBE0": 2.02, "HISS": 2.24, "HSE06, relaxed": 1.5}}, "−1": {"away_Å": 0.3, "over_this_start,_with_that_move_but_no_barrier_eV": {"HSE06, relaxed": 1.26}}}, "search": "22 relaxations at neighbouring places, 22 NEBs and 15 saddles, some of which may be the same", "hops": [{"hop": "the spare oxide ion moves on", "the_spare's_place_moves,_whichever_O_takes_it,_by_Å": 6.37, "saddles_on_the_way": 2, "film's_change": {"furthest_move": "O by 2.38 Å", "move_over_0.5_Å": "15 O, 2 Zn and 3 In", "bonds_broken": "11 In–O and 4 Zn–O", "bonds_made": "8 In–O and 2 Zn–O"}, "saddle": {"its_unstable_mode_moves_most": "O", "moving_O's_metals": "In at 2.01 Å (5 O), In at 2.04 Å (5 O), In at 2.09 Å (5 O)", "atoms_within_3.5_Å_of_the_moving_O_xyz": "O 0.00 0.00 0.00; In -0.20 -0.61 1.90; In -0.42 1.57 -1.23; In 1.26 -1.24 -1.11; O 0.49 -2.46 0.47; O 1.52 0.60 -2.12; O -2.13 1.68 0.05; O 2.54 0.92 1.04; O -0.20 -2.24 -2.27; O -1.56 0.84 -2.75; O -1.14 1.04 2.92; Zn 2.98 1.20 -0.77; O 1.44 -1.47 2.80", "imaginary_wavenumber_cm⁻¹": 57}, "end": {"it_is": "an oxide ion", "its_anions": [{"atom": "O", "its_metals_(and_how_many_O_each_has)": "Zn at 2.04 Å (4 O), In at 2.14 Å (5 O), In at 2.15 Å (5 O), In at 2.20 Å (5 O)", "Bader_charge_e": -1.27}]}, "end_over_the_start_eV": {"r²SCAN": -0.09, "HSE06": -0.21, "DD-PBE0": -0.2, "HISS": -0.37, "HSE06, relaxed": -0.21}, "barrier_eV": {"r²SCAN": 0.88, "HSE06": 0.66, "DD-PBE0": 0.67, "HISS": 0.37}, "barrier's_range_across_methods": {"eV": 0.51, "percent_of_their_mean": 78}, "zero-point_change_eV": 0.07, "rates": {"100 °C": {"prefactor_THz": 0.32, "log10_of_the_rate_per_second": {"r²SCAN": -0.4, "HSE06": 2.6, "DD-PBE0": 2.5, "HISS": 6.4}, "range_in_decades": 6.8}, "250 °C": {"prefactor_THz": 0.48, "log10_of_the_rate_per_second": {"r²SCAN": 3.2, "HSE06": 5.3, "DD-PBE0": 5.3, "HISS": 8.1}, "range_in_decades": 4.9}, "400 °C": {"prefactor_THz": 0.57, "log10_of_the_rate_per_second": {"r²SCAN": 5.2, "HSE06": 6.8, "DD-PBE0": 6.8, "HISS": 9.0}, "range_in_decades": 3.8}}, "notes": ["At the saddle, relaxing in HSE06 led to another structure, with a move of 0.6 Å, so that has no value.", "Much of the cell rearranges on the way, so its barrier and prefactor may depend strongly on the cell's size."]}, {"hop": "the spare oxide ion moves on", "the_spare's_place_moves,_whichever_O_takes_it,_by_Å": 3.58, "saddles_on_the_way": 1, "film's_change": {"furthest_move": "O by 1.68 Å", "move_over_0.5_Å": "8 O, 1 Zn and 1 In", "bonds_broken": "3 In–O and 2 Zn–O", "bonds_made": "5 In–O and 1 Zn–O"}, "saddle": {"its_unstable_mode_moves_most": "O", "moving_O's_metals": "Zn at 1.83 Å (4 O), In at 1.97 Å (5 O), In at 2.13 Å (6 O)", "atoms_within_3.5_Å_of_the_moving_O_xyz": "O 0.00 0.00 0.00; Zn -1.06 1.13 -0.97; In -1.01 -0.92 1.42; In 1.97 0.62 -0.52; O 0.95 0.58 -2.41; O 2.41 -1.27 0.45; O -2.93 0.22 -0.30; O -1.38 -2.69 0.06; O -0.76 0.79 2.84; O -0.58 2.98 0.29; O 2.42 1.19 1.58", "imaginary_wavenumber_cm⁻¹": 75}, "end": {"it_is": "an oxide ion", "its_anions": [{"atom": "O", "its_metals_(and_how_many_O_each_has)": "In at 2.07 Å (5 O), In at 2.16 Å (6 O), In at 2.30 Å (6 O)", "Bader_charge_e": -1.28}]}, "end_over_the_start_eV": {"r²SCAN": 1.12, "HSE06": 1.23, "DD-PBE0": 1.23, "HISS": 1.43, "HSE06, relaxed": 1.16}, "barrier_eV": {"r²SCAN": 1.33, "HSE06": 1.34, "DD-PBE0": 1.34, "HISS": 1.41, "HSE06, relaxed": 1.32}, "barrier's_range_across_methods": {"eV": 0.09, "percent_of_their_mean": 7}, "zero-point_change_eV": -0.02, "rates": {"100 °C": {"prefactor_THz": 410.0, "log10_of_the_rate_per_second": {"r²SCAN": -3.4, "HSE06": -3.5, "DD-PBE0": -3.5, "HISS": -4.4, "HSE06, relaxed": -3.2}, "range_in_decades": 1.2}, "250 °C": {"prefactor_THz": 440.0, "log10_of_the_rate_per_second": {"r²SCAN": 1.8, "HSE06": 1.7, "DD-PBE0": 1.7, "HISS": 1.1, "HSE06, relaxed": 1.9}, "range_in_decades": 0.9}, "400 °C": {"prefactor_THz": 460.0, "log10_of_the_rate_per_second": {"r²SCAN": 4.7, "HSE06": 4.6, "DD-PBE0": 4.6, "HISS": 4.1, "HSE06, relaxed": 4.8}, "range_in_decades": 0.7}}, "notes": ["In HISS there is little or no barrier back, so the end wouldn't last."]}], "barriers_of_the_other_hops_that_were_found,_in_r²SCAN_at_the_lower_cutoff_eV": [1.45, 1.49, 1.63, 2.15]}, {"charge": "0", "start": {"it_is": "a peroxide ion", "bonds": ["O–O at 1.461 Å"], "its_anions": [{"atom": "O", "its_metals_(and_how_many_O_each_has)": "Ga at 1.93 Å (6 O), In at 2.33 Å (5 O)", "Bader_charge_e": -0.71}, {"atom": "O", "its_metals_(and_how_many_O_each_has)": "In at 2.20 Å (5 O), In at 2.34 Å (6 O), In at 2.42 Å (5 O)", "Bader_charge_e": -0.71}]}, "other_charges'_lowest_forms,_with_electrons_at_the_conduction_edge": {"−1": {"away_Å": 4.1, "over_this_start,_with_that_move_but_no_barrier_eV": {"HSE06, relaxed": -0.24}}, "−2": {"away_Å": 3.9, "over_this_start,_with_that_move_but_no_barrier_eV": {"r²SCAN": -1.28, "HSE06": -1.42, "DD-PBE0": -2.02, "HISS": -2.24, "HSE06, relaxed": -1.5}}}, "search": "36 relaxations at neighbouring places, 16 NEBs and 21 saddles, some of which may be the same", "hops": [{"hop": "the O–O bond passes to another pair of O", "saddles_on_the_way": 2, "film's_change": {"furthest_move": "O by 1.54 Å", "move_over_0.5_Å": "2 O and 1 In", "bonds_broken": "1 In–O and 1 Ga–O", "bonds_made": "2 In–O and 1 Ga–O"}, "saddle": {"its_unstable_mode_moves_most": "O", "bonds": ["O–O at 2.013 Å", "O–O at 1.844 Å"], "its_anions": [{"atom": "O", "its_metals_(and_how_many_O_each_has)": "Ga at 1.98 Å (6 O), In at 2.17 Å (6 O), In at 2.22 Å (5 O)", "Bader_charge_e": -1.12}, {"atom": "O", "its_metals_(and_how_many_O_each_has)": "In at 2.08 Å (6 O), In at 2.10 Å (6 O), In at 2.27 Å (5 O)", "Bader_charge_e": -0.97}, {"atom": "O", "its_metals_(and_how_many_O_each_has)": "In at 2.22 Å (5 O), In at 2.41 Å (6 O), In at 2.42 Å (6 O)", "Bader_charge_e": -0.71}], "moving_O's_metals": "In at 2.22 Å (5 O), In at 2.41 Å (6 O), In at 2.42 Å (6 O)", "atoms_within_3.5_Å_of_the_moving_O_xyz": "O 0.00 0.00 0.00; O 1.38 0.13 -1.21; O -1.58 -0.25 1.22; In 0.09 1.99 -0.98; In 0.06 0.63 2.33; In 0.45 -1.67 -1.70; O -1.34 -2.36 -0.73; In 2.75 0.79 0.24; Ga -2.56 1.38 0.68; O 1.34 -2.68 0.04; O 2.04 0.26 2.18; O -1.90 2.11 -1.07; O -1.12 2.36 1.72; In -0.77 -2.80 1.24; O 1.57 2.73 0.23; O 0.41 -1.75 2.70; O -0.97 -0.64 -3.05", "imaginary_wavenumber_cm⁻¹": 274}, "end": {"it_is": "a peroxide ion", "bonds": ["O–O at 1.540 Å"], "its_anions": [{"atom": "O", "its_metals_(and_how_many_O_each_has)": "In at 2.16 Å (5 O), In at 2.41 Å (6 O), In at 2.57 Å (6 O)", "Bader_charge_e": -0.72}, {"atom": "O", "its_metals_(and_how_many_O_each_has)": "In at 2.10 Å (6 O), In at 2.11 Å (6 O), In at 2.58 Å (5 O)", "Bader_charge_e": -0.77}]}, "end_over_the_start_eV": {"r²SCAN": 0.61, "HSE06": 0.71, "DD-PBE0": 0.72, "HISS": 0.85, "HSE06, relaxed": 0.7}, "barrier_eV": {"r²SCAN": 0.83, "HSE06": 1.24, "DD-PBE0": 1.26, "HISS": 1.62, "HSE06, relaxed": 1.25}, "barrier's_range_across_methods": {"eV": 0.79, "percent_of_their_mean": 64}, "zero-point_change_eV": -0.07, "rates": {"100 °C": {"prefactor_THz": 38.0, "log10_of_the_rate_per_second": {"r²SCAN": 2.4, "HSE06": -3.2, "DD-PBE0": -3.5, "HISS": -8.3, "HSE06, relaxed": -3.3}, "range_in_decades": 10.7}, "250 °C": {"prefactor_THz": 27.0, "log10_of_the_rate_per_second": {"r²SCAN": 5.5, "HSE06": 1.5, "DD-PBE0": 1.3, "HISS": -2.1, "HSE06, relaxed": 1.4}, "range_in_decades": 7.6}, "400 °C": {"prefactor_THz": 24.0, "log10_of_the_rate_per_second": {"r²SCAN": 7.2, "HSE06": 4.1, "DD-PBE0": 3.9, "HISS": 1.3, "HSE06, relaxed": 4.0}, "range_in_decades": 5.9}}}], "barriers_of_the_other_hops_that_were_found,_in_r²SCAN_at_the_lower_cutoff_eV": [1.19, 1.33, 1.59, 1.87, 2.29], "notes": ["In r²SCAN, HSE06, DD-PBE0, HISS and relaxed HSE06, another charge's lowest form lies under the top of every hop that was found, so it may sooner change its charge in a film that has free electrons. Doing so in place may take more."]}], "note_on_the_runs": "A run of rough relaxations has up to four, with the time of all and the steps of the longest.", "run_times": ["rough r²SCAN relaxations of a search, in our DFT code, 15 runs (178 atoms): 430 to 2,452 s each on 4 vCPUs (AMD EPYC, Intel Xeon).", "rough r²SCAN bands, with their saddles and descents, in our DFT code, 38 runs (178 atoms): 254 to 4,641 s each on 4 vCPUs (AMD EPYC, Intel Xeon).", "r²SCAN saddle search and single point, in our DFT code, 3 runs (178 atoms): 830 to 1,183 s each on 8 vCPUs (Intel Xeon).", "single points in HSE06, DD-PBE0, HISS, with the search for lower states, in our DFT code, 6 runs (178 atoms): 40 to 52 s each on one H100.", "HSE06 saddle search and single point, in our DFT code, 3 runs (178 atoms): 36 to 50 s each on one H100.", "r²SCAN relaxation and single point, in our DFT code, 3 runs (178 atoms): 303 to 623 s each on 8 vCPUs (Intel Xeon).", "HSE06 relaxation and single point, in our DFT code, 3 runs (178 atoms): 22 to 25 s each on one H100.", "the whole cell's rough r²SCAN force constants, by finite differences, in our DFT code, 5 runs (178 atoms): 228 to 305 s each on one H100."]}